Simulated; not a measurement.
{"material": "amorphous Al₆₁Si₃₉ oxynitride with 14% N", "family": "silicate, aluminate and oxynitride glasses", "design": {"Al": 61, "Mg": 0, "Sr": 0, "La": 0, "Y": 0, "Sc": 0, "Ta": 0, "Ti": 0, "nitrogen": 14}, "nominal_atomic_percent": {"Al": 23.61, "Si": 15.09, "O": 52.72, "N": 8.58}, "method": "One small cell of this glass, which a learned potential quenched from the melt. r²SCAN in the DFT code relaxed the atoms without spin, in a cell whose volume the potential had set, and HSE06 was run on the result. A gap lies between a cell's highest filled and lowest empty levels at Γ, so tail and defect states count. The formation energy is from the elements' crystals and O₂ and N₂ molecules, with no correction. The quench is many orders of magnitude faster than any real melt's, and the glass has no hydrogen or pores, so a deposited film may be denser or lighter. This composition may crystallise, unmix or lose nitrogen when it is really melted.", "check_against_measurements": "None of these values has been checked against measurements.", "atoms_in_the_cell": {"Al": 19, "N": 7, "O": 42, "Si": 12}, "shows_crystalline_order": false, "formation_energy_ev_per_atom": -2.727, "r2scan_gap_ev": 3.997, "hse06_gap_ev": 4.953, "relaxation": {"converged": true, "steps": 4, "energy_change_ev": -0.06, "largest_force_left_ev_per_angstrom": 0.05}, "structure_from_the_learned_potential": {"cubic_cell_side_angstrom": 9.914, "positions_angstrom": {"Al": [[5.85, 5.988, 5.009], [4.862, 8.21, 7.676], [1.299, 5.817, 0.684], [0.849, 4.77, 7.352], [5.506, 0.333, 0.327], [6.078, 2.834, 2.492], [9.128, 6.386, 5.055], [0.382, 1.753, 5.978], [3.614, 4.936, 2.721], [1.286, 7.352, 3.445], [8.168, 8.193, 2.924], [4.278, 5.755, 9.682], [2.657, 9.678, 5.348], [9.374, 4.187, 2.752], [0.799, 8.905, 1.246], [3.845, 4.313, 7.017], [4.139, 1.132, 7.903], [3.112, 6.842, 5.362], [8.174, 0.782, 1.035]], "N": [[4.873, 7.484, 5.645], [3.074, 9.74, 7.182], [0.322, 5.35, 3.997], [2.424, 5.249, 6.217], [2.749, 1.413, 2.215], [2.603, 3.665, 3.778], [4.066, 9.686, 4.151]], "O": [[0.868, 1.154, 7.522], [2.0, 8.923, 2.575], [0.14, 3.691, 8.483], [1.429, 9.502, 9.658], [5.312, 4.526, 5.944], [0.126, 4.478, 1.085], [5.394, 5.509, 3.254], [9.27, 1.971, 0.453], [7.513, 5.96, 5.004], [4.194, 1.665, 9.687], [5.305, 9.853, 8.467], [0.731, 7.158, 1.614], [8.766, 1.131, 5.454], [6.551, 7.701, 7.913], [0.684, 3.516, 5.929], [4.463, 3.392, 1.773], [9.092, 9.436, 1.897], [2.994, 5.526, 1.097], [4.485, 9.4, 1.44], [6.571, 1.498, 1.447], [5.824, 2.577, 4.201], [1.924, 8.086, 5.088], [8.853, 7.736, 9.027], [7.192, 9.461, 0.128], [6.82, 2.3, 6.691], [7.746, 6.698, 2.125], [2.866, 6.314, 3.657], [7.444, 4.118, 2.365], [9.623, 6.144, 6.804], [4.002, 4.363, 8.683], [6.207, 9.903, 5.815], [8.04, 0.021, 7.688], [1.642, 1.18, 4.762], [6.632, 8.633, 3.625], [4.265, 2.477, 6.662], [3.977, 7.145, 8.696], [0.234, 2.612, 3.081], [0.798, 8.414, 7.396], [9.466, 7.835, 4.065], [1.978, 2.971, 0.27], [1.045, 6.105, 8.851], [5.766, 5.611, 0.703]], "Si": [[7.562, 8.689, 8.622], [3.431, 9.778, 2.581], [7.503, 0.816, 6.378], [1.563, 4.491, 4.829], [1.562, 9.706, 8.042], [0.356, 3.139, 0.039], [5.474, 8.921, 4.705], [0.08, 7.174, 8.057], [3.34, 2.421, 0.956], [5.642, 2.886, 5.749], [6.608, 5.6, 2.044], [1.79, 2.208, 3.401]]}}, "structure_relaxed_by_dft": {"cubic_cell_side_angstrom": 9.914, "positions_angstrom": {"Al": [[5.861, 5.982, 5.015], [4.868, 8.194, 7.677], [1.298, 5.838, 0.682], [0.855, 4.791, 7.351], [5.497, 0.307, 0.324], [6.063, 2.836, 2.495], [9.12, 6.38, 5.049], [0.371, 1.768, 5.975], [3.616, 4.946, 2.721], [1.282, 7.359, 3.46], [8.177, 8.181, 2.919], [4.277, 5.763, 9.674], [2.665, 9.694, 5.359], [9.381, 4.201, 2.756], [0.808, 8.912, 1.242], [3.833, 4.307, 7.014], [4.136, 1.125, 7.918], [3.125, 6.857, 5.36], [8.17, 0.778, 1.031]], "N": [[4.884, 7.474, 5.645], [3.061, 9.737, 7.195], [0.335, 5.36, 3.999], [2.427, 5.272, 6.218], [2.761, 1.404, 2.235], [2.618, 3.675, 3.784], [4.077, 9.682, 4.155]], "O": [[0.838, 1.162, 7.525], [2.008, 8.916, 2.581], [0.184, 3.695, 8.49], [1.42, 9.522, 9.653], [5.293, 4.517, 5.939], [0.143, 4.48, 1.087], [5.399, 5.514, 3.252], [9.269, 1.967, 0.441], [7.518, 5.914, 5.006], [4.184, 1.643, 9.705], [5.305, 9.853, 8.46], [0.726, 7.164, 1.627], [8.755, 1.158, 5.445], [6.552, 7.692, 7.92], [0.706, 3.527, 5.927], [4.458, 3.396, 1.758], [9.093, 9.432, 1.89], [2.993, 5.542, 1.093], [4.479, 9.364, 1.433], [6.567, 1.481, 1.475], [5.804, 2.574, 4.202], [1.934, 8.095, 5.094], [8.849, 7.746, 9.033], [7.189, 9.465, 0.12], [6.787, 2.273, 6.691], [7.78, 6.667, 2.139], [2.873, 6.322, 3.662], [7.435, 4.108, 2.359], [9.628, 6.16, 6.803], [3.977, 4.371, 8.676], [6.239, 9.87, 5.785], [8.045, 0.014, 7.671], [1.649, 1.199, 4.77], [6.619, 8.592, 3.595], [4.237, 2.473, 6.661], [3.967, 7.139, 8.68], [0.243, 2.628, 3.09], [0.764, 8.439, 7.385], [9.457, 7.844, 4.086], [1.976, 2.948, 0.295], [1.052, 6.134, 8.846], [5.777, 5.64, 0.689]], "Si": [[7.559, 8.686, 8.613], [3.442, 9.764, 2.584], [7.5, 0.807, 6.367], [1.582, 4.512, 4.83], [1.539, 9.716, 8.036], [0.365, 3.139, 0.049], [5.483, 8.899, 4.69], [0.075, 7.188, 8.054], [3.338, 2.401, 0.97], [5.618, 2.879, 5.749], [6.611, 5.603, 2.037], [1.806, 2.218, 3.406]]}}, "run_times": ["a learned potential's quench at 7 K/ps in LAMMPS, 4 melts to a run, 4 runs (398 to 403 atoms): 4,124 to 4,232 s each on 4 vCPUs (AMD EPYC).", "a learned potential's quench of 6 small cells in LAMMPS (80 atoms): 254 s on 4 vCPUs (AMD EPYC).", "r²SCAN relaxation, 6 runs (78 to 80 atoms): 12 to 102 s each on 16 vCPUs (AMD EPYC, Intel Xeon).", "r²SCAN single point, 6 runs (78 to 80 atoms): 4 to 14 s each on 16 vCPUs (AMD EPYC, Intel Xeon).", "HSE06 single point, 6 runs (78 to 80 atoms): 18 to 33 s each on 16 vCPUs (AMD EPYC, Intel Xeon)."]}